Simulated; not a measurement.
{"formula": "Ta3Mo8", "space_group": "C2/m", "property": "orbital make-up of the electronic states", "method": {"name": "r²SCAN, with Löwdin's projections of the states", "program": "our DFT code", "known_error": "In our tests on 61 crystals, our DFT code and VASP agreed within 0.05 eV on a centre and 1 point on a share nine times in ten, but another choice of orbitals often changes a share by 10 to 60% of itself, and typically moves a centre by 0.1 eV, or by 0.3 for an early metal's d and 0.7 for a metal's p."}, "notes": ["Our DFT code projects the states on free atoms' orbitals, made orthogonal by Löwdin's method, and our own script averages over energy, so counts and shares are approximate.", "A shell's centre is the mean energy of the middle 80% of its filled states, over all its element's atoms, and its marks are the means around their 10% and 90% points. Its count includes its share of the bonds, so a formally empty shell has one too.", "Energies are from the Fermi level, and states are counted down to −17 eV. A shell may have gaps between its marks, so its centre is a mean and needn't be a level. Weight in a distant band can pull a mark far out, and the centre too.", "Densities of states are of both spins, and are converged to about 5%, except beside narrow peaks and in dips. Those at the Fermi level are averaged over about 0.1 eV, so beside a steep edge they take in its tail.", "The rest of the states lies in shells that aren't named, such as most elements' outer s, or in no orbital, as between the atoms. Most metals' empty p shells aren't projected on, so their neighbours' counts and shares take in part of that weight.", "These states are calculated without spin–orbit coupling, which would split Ta 5d."], "values": {"filled_shells": {"Ta 5d": {"electrons_per_atom": 3.9, "centre_eV": -2.47, "lower_mark_eV": -4.4, "upper_mark_eV": -0.8}, "Mo 4d": {"electrons_per_atom": 5.2, "centre_eV": -2.55, "lower_mark_eV": -4.4, "upper_mark_eV": -0.9}}, "states_at_the_fermi_level_per_eV_per_atom": 0.47, "mean_states_per_eV_per_atom_in_ranges_from_the_fermi_level": {"−1.5 to 0 eV": 0.97, "−0.3 to 0 eV": 0.46, "0 to 0.3 eV": 0.45, "0 to 1.5 eV": 0.64}, "shares_at_the_fermi_level_percent": {"Mo 4d": 61, "Ta 5d": 21, "the rest": 19}, "states_at_the_fermi_level_per_eV_per_atom_of_its_element": {"Ta 5d": 0.36, "Mo 4d": 0.39}}, "structure": {"cell": {"a": 13.147, "b": 4.502, "c": 6.96, "beta": 120.15}, "sites": [["Ta", "2a", 0, 0, 0], ["Ta", "4i", 0.2714, 0, 0.3633], ["Mo", "4i", 0.0879, 0, 0.4566], ["Mo", "4i", 0.1833, 0, 0.9052], ["Mo", "4i", 0.3637, 0, 0.8211], ["Mo", "4i", 0.4565, 0, 0.2714]], "relaxed_in": "r²SCAN", "starting_structure": "a guess, made by putting other elements into another crystal's structure, and relaxing or resizing it with learned potentials"}, "ground_state": {"method": "r²SCAN", "program": "our DFT code", "energy_above_hull_meV_per_atom": 6, "magnetic_order": "none"}, "notes_on_the_results": {"notes": ["Within 1.5 eV of the Fermi level the density of states, per eV and atom and averaged over about 0.1 eV, is highest (1.79) at −1.35 eV. Within 1.5 eV of the Fermi level it is lowest (0.45) at +0.10 eV."]}, "run_times": {"this_property": ["Our DFT code, r²SCAN single point with density of states (11 atoms, 486 k-points, 2,816-point k-mesh for the density of states): 66 s on 16 vCPUs (AMD EPYC)."]}}